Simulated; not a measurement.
{"series": "Local modes of Si_Y–Zr_Y in bixbyite Y₂O₃, by charge", "what_changes": "the charge", "about": "These values are gathered from the members' own records, and the series may have further members that aren't given here. A pair of members is compared in the methods that have both. The methods disagree on it if two put it in opposite orders, each by more than any stated margin, and it's otherwise too close to tell if one is within that margin. Signs are counted likewise. A percentage is null where the mean size is within the margin. Agreement between methods doesn't show that they're right.", "quantities": [{"quantity": "the harmonic wavenumber of the highest local vibrational mode of the defect's light atoms and their neighbours, in cm⁻¹", "methods_and_checks": ["Plane-wave PAW DFT in VASP, by finite displacements, in cells of 64 to 224 sites. Each method relaxes the defect itself, on one fixed lattice. A mode counts as local only outside the host's phonon bands, so a defect with none may still vibrate faster than one whose mode lies in a gap between them. Another method's value is for the mode that is highest in r²SCAN, though it may not be that method's own highest. It's r²SCAN's value times their ratio, which may be from a smaller cell or fewer k-points. A small v is a vacancy. For modes of heavier atoms, r²SCAN passed a check against 45 measured lines in semiconductors, with none in an oxide. It found no mode for one. Its harmonic values of the rest were 2.0% off on average and 9% at worst, and its changes between defects in one host were 8% off, with the right sign in 269 of the 270 that were over 3%. HSE06 was about 2% off, and PBEsol and RPBE 3 to 4% too low."], "members": [{"member": "-2", "note": "In r²SCAN it lies 9% above the host's phonon bands. The light atom with the largest share is Si (18%), which is nearest to O at 1.77 Å and O at 1.80 Å. The defect has another mode, which lies higher and above the bands, but has no value here.", "r²SCAN": 673.0, "HSE06": 675.0, "PBEsol": 636.0, "RPBE": 652.0}, {"member": "-1", "note": "In r²SCAN it lies 22% above the host's phonon bands. The light atom with the largest share is Si (28%), which is nearest to O at 1.71 Å and O at 1.72 Å.", "r²SCAN": 754.0, "HSE06": 763.0, "PBEsol": 714.0, "RPBE": 728.0}, {"member": "0", "note": "In r²SCAN it lies 22% above the host's phonon bands. The light atom with the largest share is Si (40%), which is nearest to O at 1.70 Å and O at 1.70 Å.", "r²SCAN": 757.0, "HSE06": 762.0, "PBEsol": 723.0, "RPBE": 736.0}], "agreement": {"margin": 10.0, "all methods": {"on_each_member's_sign": {"agree": 3, "disagree": 0}, "on_each_pair's_order": {"agree": 2, "disagree": 0, "too_close_to_tell": 1}}, "HSE06 against r²SCAN": {"on_each_member's_sign": {"agree": 3, "disagree": 0}, "on_each_pair's_order": {"agree": 2, "disagree": 0, "too_close_to_tell": 1}, "mean_difference": 5.33, "mean_absolute_difference_as_percent_of_the_mean_size": 0.7, "mean_absolute_difference_in_changes_between_members_as_percent_of_their_mean_size": 8.3}, "PBEsol against r²SCAN": {"on_each_member's_sign": {"agree": 3, "disagree": 0}, "on_each_pair's_order": {"agree": 2, "disagree": 0, "too_close_to_tell": 1}, "mean_difference": -37.0, "mean_absolute_difference_as_percent_of_the_mean_size": 5.1, "mean_absolute_difference_in_changes_between_members_as_percent_of_their_mean_size": 7.1}, "RPBE against r²SCAN": {"on_each_member's_sign": {"agree": 3, "disagree": 0}, "on_each_pair's_order": {"agree": 2, "disagree": 0, "too_close_to_tell": 1}, "mean_difference": -22.7, "mean_absolute_difference_as_percent_of_the_mean_size": 3.1, "mean_absolute_difference_in_changes_between_members_as_percent_of_their_mean_size": 6.0}}}]}